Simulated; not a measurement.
{"property": "nucleation of a metal on a surface: a small cluster, flat against heaped", "metal": "Ir", "atoms": 6, "substrate": "monolayer h-BN", "series": ["Ir clusters on monolayer h-BN, by the number of atoms", "Clusters of 6 atoms on monolayer h-BN, by the metal", "Clusters of 6 Ir atoms, by the substrate"], "slab": "It's one free-standing layer. Its cell has 50 atoms.", "method": "Plane-wave PAW DFT, with a dipole correction, a 2×2 k-mesh and 0.03 eV of Gaussian smearing, from which the energies are extrapolated to none. r²SCAN+rVV10 (cutoff 570 eV) chose the structures. PBEsol (510 eV) and rev-vdW-DF2 (510 eV) relaxed those again wherever they give a value, with no wider search. Each of these has its own lattice constant. HSE06+D3(BJ) (510 eV) gives single points on r²SCAN+rVV10's structures. In the DFT code each final energy had a search for lower electronic states with collinear spins, which doesn't try every magnetic order. There is no spin–orbit, zero-point or thermal term, and no vibrations were calculated. The free atom is in each method's lowest state, which needn't be the real atom's.", "search": "The learned potentials PET-MAD-S v1.6.0 and PET-OMat-S v1.0.0 (with D3) and a third one relaxed 530 random, grown and altered starts, and any that split or came within 4.3 Å of its periodic image was dropped. r²SCAN+rVV10 at 450 eV on a 1×1 k-mesh shifted off Γ began to relax 19 of their low structures, and went on with 5, of which 2 had the full settings. A potential also chose some of the relaxations' steps, but every structure here ends on DFT's own forces (at most 0.06 eV/Å, or 0.08 in the other relaxed methods). In rev-vdW-DF2 the lone adatom is a lower one, at another site or spin than the one that is printed, from a separate search for its diffusion in the same cell. The clusters had no such search, so that is left out of the agreement on the binding's sign.", "definitions": "A cluster is heaped if an atom sits on top of others, or stands over 1.2 Å above one and clearly further from the slab, so an upright one counts. Any other is called flat, and can be tilted, puckered or even three-dimensional. Either may be a saddle. One under which a bond of the slab has parted counts apart, as reacted. Reactions, alloying and defects weren't searched for. But for their difference, the energies are of the lower of flat and heaped, and a positive binding is a gain.", "known_errors": "This method missed our own marks against measurements. In r²SCAN+rVV10, dimers' binding on metals had a median error of 47% (0.09 eV; always guessing the measured median gives 34%), too strong in 6 of 14, with the right sign in 10 of 11 changes over 0.1 eV. Lone atoms' binding, nearly all on metals, had a median error of 26% (0.53 eV; always guessing the measured median gives 15%), too strong in 21 of 26, with the right sign in 48 of 62 changes over 0.1 eV. Whether the flat cluster of six is the lower gave the observed wetting in 50 of 59 pairs, and wrongly said 'wets' in 9 and 'does not wet' in 0, while guessing that metals alone are wetted gets 50. No nitride, silica or passivated face was among these. A search of twice the effort from another seed, on 25 random pairs of this sort, ended over 0.1 eV lower for 8 of 129 structures and as much higher for 1 (by at most 1.2 eV, or 11% of that one's binding against free atoms). It found 6 forms that the first hadn't, and missed 3. With a denser mesh (and a metal one layer thicker) or a wider sheet, the binding per atom of 12 clusters of four against free atoms moved by at most 0.09 eV (2%). Heaped less flat moved by at most 0.11 eV (10% of its mean size), but for one case whose new search missed the lowest heap, by 2.0 eV.", "note": "Its flat form's atoms differ in height by 1.0 Å, so that form isn't a level layer.", "energies_eV": {"heaped less flat, for the whole cluster (positive if flat is lower)": {"r²SCAN+rVV10": -2.05, "PBEsol": -2.28, "rev-vdW-DF2": -1.91, "HSE06+D3(BJ)": -2.31}, "binding per atom, against lone adatoms": {"r²SCAN+rVV10": 3.28, "PBEsol": 3.47, "rev-vdW-DF2": 3.29, "HSE06+D3(BJ)": 3.06}, "binding of the last atom, against a lone adatom": {"r²SCAN+rVV10": 5.04, "PBEsol": 5.25, "rev-vdW-DF2": 4.94}, "energy per atom over the bulk metal": {"r²SCAN+rVV10": 3.24, "PBEsol": 3.28, "rev-vdW-DF2": 3.11}, "binding per atom, against free atoms": {"r²SCAN+rVV10": 4.34, "PBEsol": 5.1, "rev-vdW-DF2": 4.6, "HSE06+D3(BJ)": 3.84}, "binding against two clusters, of 4 and 2 atoms": {"r²SCAN+rVV10": 5.47, "PBEsol": 5.68, "rev-vdW-DF2": 5.09, "HSE06+D3(BJ)": 5.04}, "binding against two clusters, of 3 and 3 atoms": {"r²SCAN+rVV10": 5.91, "PBEsol": 6.19, "rev-vdW-DF2": 5.86}}, "agreement_on_the_sign": {"heaped less flat, for the whole cluster (positive if flat is lower)": "all 4 methods agree", "binding per atom, against lone adatoms": "all 3 methods agree"}, "structures_in_r²SCAN+rVV10": {"surface_cell_ang": [[12.5, 0.0], [6.25, 10.82]], "flat": {"shape": "three-dimensional", "raised_atoms": 0, "distances_between_neighbours_ang": [2.39, 2.39, 2.39, 2.4, 2.4, 2.4, 2.52, 2.52, 2.52], "each_atom's_nearest_in_the_slab_ang": ["B 3.67", "B 3.67", "B 3.67", "B 2.31, N 2.45", "B 2.31, N 2.44", "B 2.32, N 2.45"], "heights_over_the_clean_slab's_highest_atom_but_H_ang": [3.26, 3.26, 3.26, 2.25, 2.25, 2.25], "largest_move_of_a_slab_atom_but_H_ang": 0.49, "bader_charge_e": 0.03, "atoms'_Hirshfeld_moments_muB": [1.0, 1.0, 1.0, 1.0, 1.0, 1.0], "moment_of_the_cell_muB": 6.0, "highest_filled_and_lowest_empty_level_on_the_mesh_from_the_vacuum_eV": [-5.28, -4.67], "binding_within_the_cluster_lifted_off_and_frozen_eV": 22.01, "binding_of_that_frozen_cluster_to_the_slab_eV": 1.99, "distance_to_its_periodic_image_ang": 8.6, "atoms_from_its_middle_ang": ["Ir -1.45 -0.11 0.50", "Ir 0.63 1.32 0.50", "Ir 0.82 -1.20 0.50", "Ir -1.09 -2.25 -0.50", "Ir -1.40 2.07 -0.50", "Ir 2.49 0.18 -0.50"], "nearest_slab_atoms_ang": ["B -1.22 -2.11 -2.81", "B -1.21 2.11 -2.81", "B 2.44 -0.01 -2.81", "N -2.48 2.86 -2.55", "N -1.24 -3.58 -2.55", "N 3.72 0.72 -2.55", "N -2.51 -1.44 -2.97", "N 2.51 -1.46 -2.97", "N 0.01 2.90 -2.97", "N -1.26 0.71 -3.20", "N 1.25 0.74 -3.20", "N 0.02 -1.45 -3.20", "B -3.75 2.15 -2.63", "B 3.74 2.18 -2.63", "B 0.02 -4.33 -2.63", "B -2.49 4.33 -2.60", "B -2.50 -4.32 -2.60", "B 5.00 -0.01 -2.60"]}, "heaped": {"shape": "three-dimensional", "raised_atoms": 3, "distances_between_neighbours_ang": [2.32, 2.32, 2.32, 2.44, 2.44, 2.44, 2.51, 2.51, 2.51], "each_atom's_nearest_in_the_slab_ang": ["N 2.25", "N 2.25", "N 2.26", "N 4.58", "N 4.58", "N 4.58"], "heights_over_the_clean_slab's_highest_atom_but_H_ang": [2.42, 2.42, 2.43, 4.74, 4.75, 4.75], "largest_move_of_a_slab_atom_but_H_ang": 0.23, "bader_charge_e": 0.02, "atoms'_Hirshfeld_moments_muB": [0.9, 0.9, 0.9, 1.0, 1.0, 1.0], "moment_of_the_cell_muB": 6.0, "highest_filled_and_lowest_empty_level_on_the_mesh_from_the_vacuum_eV": [-4.51, -3.66], "binding_within_the_cluster_lifted_off_and_frozen_eV": 23.82, "binding_of_that_frozen_cluster_to_the_slab_eV": 2.23, "distance_to_its_periodic_image_ang": 10.0, "atoms_from_its_middle_ang": ["Ir -1.25 -0.73 -1.16", "Ir 0.00 1.44 -1.17", "Ir 1.26 -0.73 -1.16", "Ir -0.01 1.42 1.16", "Ir -1.22 -0.70 1.16", "Ir 1.22 -0.70 1.17"], "nearest_slab_atoms_ang": ["N -1.25 -0.74 -3.42", "N 0.01 1.44 -3.42", "N 1.28 -0.74 -3.41", "B -1.27 0.72 -3.36", "B 1.29 0.72 -3.36", "B 0.01 -1.49 -3.36", "B 0.01 2.90 -3.51", "B -2.52 -1.47 -3.51", "B 2.54 -1.47 -3.51"]}}, "states_in_HSE06+D3(BJ)": {"flat": {"moment_of_the_cell_muB": 6.0, "highest_filled_and_lowest_empty_level_on_the_mesh_from_the_vacuum_eV": [-5.63, -4.31]}, "heaped": {"moment_of_the_cell_muB": 6.0, "highest_filled_and_lowest_empty_level_on_the_mesh_from_the_vacuum_eV": [-4.94, -3.28]}, "clean slab": {"band_edges_from_the_vacuum_on_a_3x3_mesh_through_Gamma_eV": [-6.57, -0.9]}, "D3's_part_of_heaped_less_flat_which_can_jump_with_coordination_eV": 0.4}, "lone_adatom": {"binding_against_the_free_atom_eV": {"r²SCAN+rVV10": 1.06, "PBEsol": 1.63, "rev-vdW-DF2": 1.32, "HSE06+D3(BJ)": 0.78}, "in_r²SCAN+rVV10": {"each_atom's_nearest_in_the_slab_ang": ["B 2.40, B 2.42, B 2.42, N 2.46, N 2.46, N 2.46"], "heights_over_the_clean_slab's_highest_atom_but_H_ang": [1.91], "largest_move_of_a_slab_atom_but_H_ang": 0.08, "bader_charge_e": -0.05, "atoms'_Hirshfeld_moments_muB": [2.6], "moment_of_the_cell_muB": 3.0, "highest_filled_and_lowest_empty_level_on_the_mesh_from_the_vacuum_eV": [-5.12, -3.31]}}, "free_atom's_unpaired_electrons": {"r²SCAN+rVV10": 3.0, "PBEsol": 3.0, "rev-vdW-DF2": 3.0, "HSE06+D3(BJ)": 3.0}, "bulk_metal_cohesive_energy_eV": {"r²SCAN+rVV10": 7.58, "PBEsol": 8.38, "rev-vdW-DF2": 7.71}, "clean_slab_in_r²SCAN+rVV10": {"band_edges_from_the_vacuum_on_a_3x3_mesh_through_Gamma_eV": [-6.04, -0.84]}, "other_runs": "Those of the lone adatom, the clean slab and the other references are in this pair's record of two atoms, and each smaller cluster's in its own.", "run_times": ["relaxations with a learned potential, and not DFT, 5 runs (56 atoms): 1 to 23 s each on one shared H100.", "search for a cluster's structures on the learned potential PET-MAD-S v1.6.0 (56 atoms): 600 s on 8 vCPUs (AMD EPYC).", "search for a cluster's structures on the learned potential PET-OMat-S v1.0.0 (56 atoms): 522 s on 8 vCPUs (AMD EPYC).", "r²SCAN+rVV10 points of a first look at a cluster, in the DFT code, 8 runs (56 atoms): 51 to 117 s each on 8 vCPUs (AMD EPYC, Intel Xeon).", "r²SCAN+rVV10 points of a first look at a cluster (first steps chosen on PET-MAD-S v1.6.0, corrected to them), in the DFT code, 5 runs (56 atoms): 81 to 115 s each on 8 vCPUs (AMD EPYC, Intel Xeon).", "r²SCAN+rVV10 points of a first look at a cluster (first steps chosen on PET-OMat-S v1.0.0, corrected to them), in the DFT code, 6 runs (56 atoms): 72 to 238 s each on 8 vCPUs (AMD EPYC, Intel Xeon).", "r²SCAN+rVV10 points that relax a cluster (first steps chosen on PET-MAD-S v1.6.0, corrected to them), in the DFT code, 4 runs (56 atoms): 71 to 348 s each on 8 vCPUs (AMD EPYC, Intel Xeon).", "r²SCAN+rVV10 points that relax a cluster (first steps chosen on PET-OMat-S v1.0.0, corrected to them), in the DFT code (56 atoms): 33 s on 8 vCPUs (AMD EPYC).", "r²SCAN+rVV10 points that relax a cluster, with the search for lower states (first steps chosen on PET-OMat-S v1.0.0, corrected to them), in the DFT code (56 atoms): 393 s on 16 vCPUs (AMD EPYC).", "r²SCAN+rVV10 points that relax a cluster, with the search for lower states (first steps chosen on PET-MAD-S v1.6.0, corrected to them), in the DFT code (56 atoms): 357 s on 16 vCPUs (Intel Xeon).", "PBEsol points that relax a cluster, with the search for lower states (first steps chosen on PET-OMat-S v1.0.0, corrected to them), in the DFT code (56 atoms): 114 s on 16 vCPUs (AMD EPYC).", "rev-vdW-DF2 points that relax a cluster, with the search for lower states (first steps chosen on PET-OMat-S v1.0.0, corrected to them), in the DFT code (56 atoms): 267 s on 16 vCPUs (Intel Xeon).", "HSE06+D3(BJ) single point of a cluster on its slab, with the search for lower states, in the DFT code, 2 runs (56 atoms): 72 to 89 s each on one H200.", "r²SCAN+rVV10 single points of a cluster lifted off its slab, with the search for lower states, in the DFT code, 2 runs (6 atoms): 238 to 400 s each on 8 vCPUs (AMD EPYC).", "PBEsol points that relax a cluster, with the search for lower states (first steps chosen on PET-MAD-S v1.6.0, corrected to them), in the DFT code (56 atoms): 215 s on 16 vCPUs (AMD EPYC).", "rev-vdW-DF2 points that relax a cluster, with the search for lower states (first steps chosen on PET-MAD-S v1.6.0, corrected to them), in the DFT code (56 atoms): 144 s on 16 vCPUs (AMD EPYC)."]}